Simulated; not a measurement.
{"reaction": "Ir(EtCp)(CO) + HCl → IrH(EtCp)Cl(CO)", "what": "Oxidative addition in the gas: the metal inserts into the Cl–H bond of HCl.", "abbreviations": {"EtCp": "ethylcyclopentadienyl, C7H9"}, "about": "One reaction of two uncharged molecules in the gas. The first is a precursor for atomic layer or chemical vapour deposition, a fragment of one or the product of its earlier exchanges, and the other a co-reactant, etchant, by-product or radical that it may meet. Such reactions run where doses overlap, and are only analogues of those on a surface. The reaction was listed by rule, so the same pair may react faster in another way, and its molecules may never have been made. Each is taken as a monomer, though some, such as BH3 and many of Al's, dimerise. Formulas show which atoms are joined, and no multiple bonds.", "method": {"program": "PySCF 2.15.1, in Gaussian basis sets with density fitting. Elements beyond Kr have scalar-relativistic core potentials, and lighter ones no relativity.", "search": "The learned potential OrbMol-v2 searched each molecule's shapes, conformers and spins. It sought the path from random guesses with the bonds half made, and by drawing the free molecules together, and followed each saddle down on both sides. Isomers of one complex are taken to interconvert freely.", "structures": "The lowest few forms of each molecule and the lowest path's saddles were relaxed in ωB97X-D3(BJ), in def2-TZVP with def2-SVP on C and H. So were that path's intermediates, and the reactants' complex and the deepest one where the potential binds them by over 34 kJ/mol, in one whole spin. That functional also gave the harmonic vibrations (by finite differences), the dipoles, the Mayer bond orders and the Hirshfeld charges, whose free atoms are spherical, spin-restricted Hartree–Fock ones.", "energies": "Single points on those structures in def2-TZVPD, with no counterpoise correction. ωB97M-V is the main method, and each molecule has the spin that is lowest in it. Open shells are unrestricted, and so is a singlet saddle, pair's complex or molecule with a partly filled d shell, where ωB97X-D3(BJ) finds that lower. Those states were tested for stability only in that functional, from which the others start. The d⁰ molecules of Cr, Ru and Os were tested too, unless a doubt says otherwise, but are taken as open shells only where all four functionals prefer that by 8 kJ/mol or more, since exact exchange favours it. Other singlet molecules are restricted and untested. r²SCAN has no exact exchange, and usually puts barriers too low. Spin–orbit coupling is left out, but for the levels of free O, OH and halogen atoms, which are from separate first-order PBE0 runs in our DFT code.", "thermal_terms": "Ideal gases at 1 bar, of rigid rotors with unscaled harmonic vibrations, each in one conformer. The entropy of modes under about 100 cm⁻¹ is damped by Grimme's formula. All the methods share these terms.", "rates": "Transition-state theory from the free reactants over each saddle, with Eckart's tunnelling. That is in series with their meeting, as hard spheres 5 Å across, and with the products' parting, by detailed balance with such a meeting (or for a single product, with its falling apart at kT/h). They're forward rates, in the limit of high pressure, with any complex in a steady state. An error of 10 kJ/mol changes one eightfold at 300 °C. The shared entropies' error can be tenfold too, and isn't in the spread."}, "known_errors": ["Against measurements on small molecules, ωB97M-V missed three of our five marks. Its reaction enthalpies are off by 7 kJ/mol on average (8%) in 27 cases with no transition metal, which passed, and by 20 (24%) in 14 with one, which missed. Its 16 rates of abstraction are off threefold on average, which passed. Its 12 other rates are off twentyfold, and their changes between like cases by 106%, which missed. The worst are its only two of transition metals: Ti(NMe2)4 with NH3 is ten million times too slow, for no known reason, and Fe(CO)4 with H2, which changes spin, 20,000 times too fast. Its 20 activation energies are off by 7 kJ/mol (42%), which missed. In that order CCSD(T), which lacks that Ti case, is off by 6%, 16%, elevenfold, eightfold and 21%. Four more cases have no calculated rate. Nearly all the rates are of silanes and germanes, and none is of Mo, W, Ru, Rh or Ir, nor of an exchange between centres, a silylation, an addition to an oxo or a transfer of O.", "In 47 random cases with a rate, most of them small, a separate search from other random starts gave one over ten times higher in 1 (2%), by 300,000 times, and over ten times lower in 2.", "DFT refines only the potential's lowest saddle for a stage, unless that fails. "], "molecules": {"Ir(EtCp)(CO)": {"spin": "triplet", "other_spins_over_it_kJ_mol": {"singlet, as one determinant that mixes spins (⟨S²⟩ is 0.46 in ωB97M-V), so the pure spin's gap can be twice this": {"ωB97M-V": 6.8, "PW6B95-D3(BJ)": 3.1, "PBE0-D3(BJ)": 6.2, "r²SCAN-D4": 9.1}}, "charges_e": ["Ir +0.02"], "dipole_D": 3.22, "symmetry_number": 1}, "HCl": {"spin": "singlet", "reacting_bonds": ["Cl–H 1.28 Å, order 0.99"], "charges_e": ["Cl -0.13"], "dipole_D": 1.26, "symmetry_number": 1}, "IrH(EtCp)Cl(CO)": {"spin": "singlet", "reacting_bonds": ["Ir–Cl 2.35 Å, order 0.76", "Ir–H 1.58 Å, order 0.87"], "charges_e": ["Ir +0.15"], "dipole_D": 5.68, "symmetry_number": 1}}, "the_parted_bond_in_the_product": "Cl–H 2.67 Å, order 0.00", "reaction_enthalpy_at_298_K_kJ_mol": {"ωB97M-V": -247.5, "PW6B95-D3(BJ)": -240.6, "PBE0-D3(BJ)": -242.9, "r²SCAN-D4": -240.2, "range": "7.3 kJ/mol, 3% of their mean size", "signs": "agree"}, "of_which_zero_point_kJ_mol": 12.8, "reaction_entropy_at_298_K_J_mol_K": -169.5, "ωB97M-V_reaction_free_energy_at_1_bar_kJ_mol": {"100 °C": -184.1, "200 °C": -167.0, "300 °C": -150.0, "400 °C": -133.0}, "paths": [{"whole_spin": "singlet", "tries": 88, "path": "The lowest found. A lower one may exist.", "stages": [{"no_barrier": "On the potential the free reactants can fall together into the product with no barrier. ωB97X-D3(BJ) single points at 23 places on that approach, from +15 to -265 kJ/mol over those molecules in their lowest spins, show none over 4 kJ/mol, though one between two of them wouldn't show, and that functional and basis tend to bind more than ωB97M-V does."}]}, {"whole_spin": "triplet", "tries": 208, "path": "The lowest found. A lower one may exist.", "stages": [{"saddle_between": "the reactants' complex and the product, by descents on the potential, whose saddle is like this one", "imaginary_mode_cm-1": "242i", "enthalpy_over_the_free_reactants_at_298_K_kJ_mol": {"ωB97M-V": 14.2, "PW6B95-D3(BJ)": 5.7, "PBE0-D3(BJ)": 2.5, "r²SCAN-D4": -6.8, "range": "21.0 kJ/mol, of values near zero", "signs": "differ"}, "of_which_zero_point_kJ_mol": 2.8, "entropy_at_298_K_J_mol_K": -151.3, "parting": ["Cl–H 1.95 Å, order 0.21"], "forming": ["Ir–Cl 2.89 Å, order 0.37", "Ir–H 1.63 Å, order 0.72"], "charge_on_the_first_reactants_atoms_e": 0.27, "spin_on_them": 1.38, "structure_Å": "Ir 0.00 0.00 0.00; C 2.39 -0.36 3.13; H 2.42 -1.44 3.32; H 1.36 0.00 3.25; H 3.00 0.13 3.91; C 2.93 -0.01 1.75; H 2.95 1.09 1.62; H 3.97 -0.36 1.64; C 2.13 -0.59 0.62; C 2.11 -0.12 -0.74; H 2.65 0.75 -1.11; C 1.33 -1.03 -1.53; H 1.15 -0.94 -2.60; C 0.79 -2.02 -0.66; H 0.15 -2.85 -0.95; C 1.27 -1.74 0.66; H 1.05 -2.32 1.55; C -1.61 -0.12 0.96; O -2.57 -0.22 1.56; Cl 0.42 2.32 1.67; H -0.12 1.62 -0.07"}], "lowest_complexes_found": [{"what": "the reactants' complex", "enthalpy_over_the_free_reactants_at_298_K_kJ_mol": {"ωB97M-V": -22.8, "PW6B95-D3(BJ)": -24.6, "PBE0-D3(BJ)": -29.2, "r²SCAN-D4": -31.3, "range": "8.5 kJ/mol, 32% of their mean size", "signs": "agree"}, "entropy_at_298_K_J_mol_K": -124.1, "parting": ["Cl–H 1.33 Å, order 0.82"], "forming": ["Ir–Cl 3.52 Å, order 0.07", "Ir–H 2.20 Å, order 0.17"], "charge_on_the_first_reactants_atoms_e": 0.1, "spin_on_them": 1.82}]}], "rates": {"whole_spin": "singlet", "no_saddle": "The methods enter only by the reaction's free energy, so their agreement says nothing of the rate's error.", "°C": [100, 200, 300, 400], "log10_rate_constant_cm3_per_molecule_and_s": {"hard spheres": [-9.4, -9.4, -9.3, -9.3]}, "ωB97M-V_log10_chance_per_collision": [0.0, 0.0, 0.0, 0.0], "ωB97M-V_limited_at_300_°C_by": "the reactants' meeting, so this is only a ceiling, and the need to line up can make the real rate far lower"}, "doubts": ["A single product has to lose its energy in collisions, so at a reactor's low pressure the rate can be far lower, or the product may fall apart in another way.", "An open 5d shell has strong spin–orbit coupling, which is left out, and can move these energies by tens of kJ/mol.", "Some of these results are doubtful; see the notes after them."], "notes_on_the_results": {"doubts": ["The rate is the singlet path's, which the reactants in their lowest spins can reach only by a change of spin. That crossing wasn't calculated, and can make it far slower.", "The triplet path, which the reactants enter with no crossing, gives a log10 rate constant of -15.3 at 300 °C in ωB97M-V, which is what would remain if they never crossed on the way in."]}, "run_times": ["search over shapes, conformers and spins, with the learned potential OrbMol-v2, 3 runs (2 to 21 atoms): 10 to 243 s each on 4 vCPUs (AMD EPYC).", "ωB97X-D3(BJ) relaxations and vibrations, and single points in four functionals, in PySCF (19 atoms): 2,675 s on 16 vCPUs (AMD EPYC).", "ωB97X-D3(BJ) relaxations and vibrations, and single points in four functionals, in PySCF (2 atoms): 8 s on 4 vCPUs (AMD EPYC).", "ωB97X-D3(BJ) relaxations and vibrations, and single points in four functionals, in PySCF (21 atoms): 3,755 s on 8 vCPUs (Intel Xeon).", "search for a reaction's path, with the learned potential OrbMol-v2, 3 runs (21 atoms): 602 to 832 s each on 16 vCPUs (AMD EPYC, Intel Xeon).", "ωB97X-D3(BJ) single points along a path, in PySCF (21 atoms): 1,812 s on 8 vCPUs (Intel Xeon).", "ωB97X-D3(BJ) saddle search and vibrations, and single points in four functionals, in PySCF (21 atoms): 3,336 s on 8 vCPUs (AMD EPYC).", "ωB97X-D3(BJ) relaxation of a complex, its vibrations, and single points in four functionals, in PySCF (21 atoms): 4,127 s on 8 vCPUs (AMD EPYC)."]}